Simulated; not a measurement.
{"material": "R-3m MgAl₂Se₄(0001) on P6₃mc CdBr₂(0001) [4H polytype]", "family": "junctions of semiconductors and insulators", "design": {"substrate": "CdBr2", "film": "MgAl2Se4", "fit": 1}, "method": "One abrupt interface between two stoichiometric slabs in vacuum, at 0 K, with the film strained to the substrate. Indices are on the axes of each space group's standard setting. Each crystal was relaxed beforehand in r²SCAN+rVV10 in VASP. The learned potential PET-MAD ranked its faces and endings, and with D3 chose the arrangement, and but for magnetic metals and some other magnets set the film's thinning and inner displacements and each slab's far face, which DFT holds as they are. r²SCAN+rVV10 in our DFT code (PAW, 480 eV, dipole correction) relaxed up to 6 Å on each side of the interface, and the same atoms of each slab alone, for up to three pairs of endings. The values are those of the pair with the highest work of separation less the cost of its two cuts, which is the potential's less what the bare slabs gain in DFT. Band edges are those of the unstrained bulk crystals in HSE06, plus any spin–orbit shift from r²SCAN in VASP, lined up by the atoms' potentials in each slab's middle, and followed to the interface along any field there.", "check_against_measurements": {"summary": "The valence offsets were compared with published measurements on 103 pairs, whatever face was measured, and the conduction offsets on 40, many of them derived from measured gaps. They were 0.91 and 0.93 eV off (root mean square). Half of the valence offsets were within 0.38 eV, but 19 missed by over 1 eV, and the worst by 3.9 eV. Sorted afterwards, those with a face that is said to be made neutral by a partly filled plane, or with a warning of a field, did no better than predicting no change, and those with a gap of over 6 eV were about 1.2 eV off. The work and the dipole are unchecked. About a fifth of the library was added after this comparison: most of its magnets, ordered alloys and semimetals, every crystal of over 24 atoms, and those with Pr, Nd or a noble gas.", "properties": {"valence offset": {"bar": "missed, with a mean error in a change of 0.92 eV, against a bar of 0.35 and 1.76 for predicting no change", "least_change_taken_as_resolved": "0.95 eV"}, "conduction offset": {"bar": "missed, with a mean error in a change of 0.70 eV, against a bar of 0.35 and 1.42 for predicting no change", "least_change_taken_as_resolved": "0.95 eV"}}}, "known_limit": "Our DFT code often warns that a k-mesh, which is shifted off Γ, lacks the crystal's symmetry. For 107 bulk crystals with that warning, the HSE06 gaps were within 0.1 eV of VASP's. Its effect on the slabs is untested.", "warnings": ["Nothing tests how far the two crystals would react in time, or whether this interface could be grown. Other faces, endings or oxygen contents can give very different values."], "substrate": {"formula": "CdBr2", "space_group": "P6_3mc", "lattice_lengths_A": [3.99, 3.99, 12.612], "face": "(0001)", "cells_in_the_ending": 1, "outer_planes_before_relaxing": "Br, Cd at 1.6 Å", "on_the_relaxed_bare_face": "each element's outermost atom lies at a depth of 0.0 Å for Br and 1.6 Å for Cd", "hse06_gap_eV": 3.89, "r2scan_rvv10_gap_without_spin_orbit_coupling_eV": 3.42, "spin_orbit_coupling_included": true, "bare_ionisation_energy_eV": 7.82, "bare_electron_affinity_eV": 3.94}, "film": {"formula": "MgAl2Se4", "space_group": "R-3m", "lattice_lengths_A": [3.874, 3.874, 38.571], "face": "(0001)", "cells_in_the_ending": 1, "outer_planes_before_relaxing": "Se, Al at 1.1 Å", "on_the_relaxed_bare_face": "each element's outermost atom lies at a depth of 0.0 Å for Se, 1.0 Å for Al and 4.7 Å for Mg", "note": "The lattice lengths are the unstrained crystal's, and the bare levels the strained film's.", "hse06_gap_eV": 1.96, "r2scan_rvv10_gap_without_spin_orbit_coupling_eV": 1.75, "spin_orbit_coupling_included": true, "bare_ionisation_energy_eV": 5.5, "bare_electron_affinity_eV": 3.54}, "fit": "1 cell of MgAl₂Se₄(0001) on 1 of CdBr₂(0001), with [2-1-10] along [11-20], in 13.8 Å² and 26 atoms; the film is strained by +3.0% and +3.0% in the plane and −1.5% along its normal", "values": {"valence_offset_eV": 2.4, "conduction_offset_eV": 0.47, "work_of_separation_J_per_m2": 0.22, "shortest_distance_across_A": 3.93, "interface_dipole_eV": 0.08, "alignment": "staggered (type II), with the lower conduction edge in CdBr₂ and the higher valence edge in MgAl₂Se₄"}, "standard_errors": {}, "definitions": {"valence_offset_eV": "The film's valence edge less the substrate's.", "conduction_offset_eV": "The film's conduction edge less the substrate's.", "work_of_separation_J_per_m2": "The energy to part the interface into two relaxed slabs, with the film still strained.", "shortest_distance_across_A": "The shortest distance between an atom of the substrate and one of the film.", "interface_dipole_eV": "How far joining raises the film's levels against the substrate's, from where a common vacuum level puts them."}, "search": ["the learned potential PET-MAD, with D3's dispersion, relaxed 32 placings, and has a work of separation of 0.26 J/m² for this one", "CdBr₂ ends, before relaxing and in one cell of its face, in Br, Cd at 1.6 Å", "MgAl₂Se₄ ends, before relaxing and in one cell of its face, in Se, Al at 1.1 Å", "this CdBr₂ is the 4H polytype, with four planes of anions to a repeat"], "other_endings": [], "bonding": "shortest distance across 3.93 Å (Se–Br, the film's atom first); contacts within 1.17 times their covalent radii and 0.7 Å of both atoms' shortest: none", "structure": {"cell_A": [[3.99, 0.0, 0.0], [-1.995, 3.455, 0.0], [0.0, 0.0, 60.48]], "symbols": "Br Cd Br Br Cd Br Br Cd Br Br Cd Br Se Al Se Mg Se Al Se Se Al Se Mg Se Al Se", "substrate_atoms": 12, "positions_from_the_learned_potential_A": [[0.0, 2.3, 6.65], [2.0, 1.15, 8.21], [2.0, 3.45, 9.77], [2.0, 1.15, 12.91], [-0.0, 2.3, 14.48], [0.0, 0.0, 16.06], [-0.0, 2.3, 19.22], [2.0, 1.15, 20.79], [0.0, 0.0, 22.36], [1.96, 1.12, 25.49], [-0.04, 2.27, 27.03], [1.96, 3.42, 28.59], [1.93, 1.09, 53.83], [1.93, 3.39, 52.82], [1.92, 3.4, 50.53], [1.92, 1.09, 49.13], [-0.08, 2.24, 47.73], [-0.08, 2.24, 45.44], [1.92, 1.09, 44.44], [-0.08, 2.24, 41.15], [1.92, 1.09, 40.15], [1.92, 1.09, 37.86], [-0.08, 2.24, 36.46], [1.92, 3.4, 35.07], [1.92, 3.39, 32.77], [-0.07, 2.24, 31.78]], "relaxed_positions_A": [[0.0, 2.3, 6.65], [2.0, 1.15, 8.21], [2.0, 3.45, 9.77], [2.0, 1.15, 12.91], [0.0, 2.3, 14.48], [0.0, 0.0, 16.06], [0.0, 2.3, 19.22], [2.0, 1.15, 20.79], [0.0, 0.0, 22.36], [1.96, 1.12, 25.47], [-0.04, 2.27, 27.03], [1.96, 3.42, 28.59], [1.93, 1.09, 53.85], [1.93, 3.39, 52.84], [1.92, 3.4, 50.55], [1.92, 1.09, 49.15], [-0.07, 2.25, 47.76], [-0.07, 2.24, 45.46], [1.92, 1.09, 44.46], [-0.07, 2.24, 41.17], [1.92, 1.09, 40.17], [1.92, 1.09, 37.88], [-0.07, 2.25, 36.48], [1.92, 3.4, 35.09], [1.92, 3.4, 32.8], [-0.07, 2.25, 31.79]], "largest_force_eV_per_A": 0.019}, "run_times": ["structure search with the learned potential PET-MAD and D3 (26 atoms): 70 s on 16 vCPUs (AMD EPYC).", "r²SCAN+rVV10 potentials and edges of a bulk crystal in our DFT code, 2 runs (6 to 7 atoms): 5 to 10 s each on 16 vCPUs (AMD EPYC).", "HSE06 band edges of a bulk crystal in our DFT code, 2 runs (6 to 7 atoms): 9 to 10 s each on 16 vCPUs (AMD EPYC).", "r²SCAN+rVV10 relaxation of a slab in our DFT code, 3 runs (12 to 26 atoms): 13 to 99 s each on 16 vCPUs (AMD EPYC, Intel Xeon).", "r²SCAN+rVV10 single point of a slab in our DFT code, 3 runs (12 to 26 atoms): 10 to 39 s each on 16 vCPUs (Intel Xeon)."]}